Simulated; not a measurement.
{"conductor": "Cu (fcc)", "boundary": "Σ9 (111)/(-1-15)[1-10] asymmetric tilt boundary", "disorientation_deg": 38.9, "guest": "P", "method": "Landauer transmission from plane-wave DFT, on a structure relaxed in r²SCAN.", "no_result": [{"guests_per_nm2": 1.0, "no_result": "In the relaxation a grain distorted to its middle."}, {"guests_per_nm2": 3.01, "no_result": "In the relaxation a grain distorted to its middle."}], "run_times": ["r²SCAN relaxation between two leads, in the DFT code (110 atoms): 19 s on one H200.", "r²SCAN relaxation of a bicrystal and its third vector, in the DFT code, 2 runs (216 atoms): 43 to 922 s each on 32 vCPUs (AMD EPYC, AMD EPYC 9755).", "r²SCAN relaxation of a bicrystal and its third vector, in the DFT code, 2 runs (72 atoms): 71 to 276 s each on 16 vCPUs (AMD EPYC 9755, Intel Xeon)."]}